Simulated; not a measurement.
{"material": "R-3m RbNdSe₂(10-11) on R-3c AlF₃(11-20)", "family": "junctions of semiconductors and insulators", "design": {"substrate": "AlF3", "film": "RbNdSe2", "fit": 1}, "method": "One abrupt interface between two stoichiometric slabs in vacuum, at 0 K, with the film strained to the substrate. Indices are on the axes of each space group's standard setting. Each crystal was relaxed beforehand in r²SCAN+rVV10 in VASP. The learned potential PET-MAD ranked its faces and endings, and with D3 chose the arrangement, and but for magnetic metals and some other magnets set the film's thinning and inner displacements and each slab's far face, which DFT holds as they are. r²SCAN+rVV10 in our DFT code (PAW, 480 eV, dipole correction) relaxed up to 6 Å on each side of the interface, and the same atoms of each slab alone, for up to three pairs of endings. The values are those of the pair with the highest work of separation less the cost of its two cuts, which is the potential's less what the bare slabs gain in DFT. Band edges are those of the unstrained bulk crystals in HSE06, plus any spin–orbit shift from r²SCAN in VASP, lined up by the atoms' potentials in each slab's middle, and followed to the interface along any field there.", "check_against_measurements": {"summary": "The valence offsets were compared with published measurements on 103 pairs, whatever face was measured, and the conduction offsets on 40, many of them derived from measured gaps. They were 0.91 and 0.93 eV off (root mean square). Half of the valence offsets were within 0.38 eV, but 19 missed by over 1 eV, and the worst by 3.9 eV. Sorted afterwards, those with a face that is said to be made neutral by a partly filled plane, or with a warning of a field, did no better than predicting no change, and those with a gap of over 6 eV were about 1.2 eV off. The work and the dipole are unchecked. About a fifth of the library was added after this comparison: most of its magnets, ordered alloys and semimetals, every crystal of over 24 atoms, and those with Pr, Nd or a noble gas.", "properties": {"valence offset": {"bar": "missed, with a mean error in a change of 0.92 eV, against a bar of 0.35 and 1.76 for predicting no change", "least_change_taken_as_resolved": "0.95 eV"}, "conduction offset": {"bar": "missed, with a mean error in a change of 0.70 eV, against a bar of 0.35 and 1.42 for predicting no change", "least_change_taken_as_resolved": "0.95 eV"}}}, "known_limit": "Our DFT code often warns that a k-mesh, which is shifted off Γ, lacks the crystal's symmetry. For 107 bulk crystals with that warning, the HSE06 gaps were within 0.1 eV of VASP's. Its effect on the slabs is untested.", "warnings": ["The 4f electrons of Nd are held in the core, as for a trivalent atom, by pslibrary's PAW files with an added f projector that was set by agreement with VASP.", "In real RbNdSe₂, 4f levels can lie inside this gap, which may then be narrower, and neither code has them.", "Nothing tests how far the two crystals would react in time, or whether this interface could be grown. Other faces, endings or oxygen contents can give very different values."], "caution": "Some of these results are doubtful; see the notes after them.", "substrate": {"formula": "AlF3", "space_group": "R-3c", "lattice_lengths_A": [4.795, 4.795, 12.48], "face": "(11-20)", "cells_in_the_ending": 1, "outer_planes_before_relaxing": "F₂, F at 0.5 Å, Al₂ at 1.0 Å, F at 1.4 Å", "on_the_relaxed_bare_face": "each element's outermost atom lies at a depth of 0.0 Å for F and 1.4 Å for Al", "hse06_gap_eV": 10.75, "r2scan_rvv10_gap_without_spin_orbit_coupling_eV": 9.22, "spin_orbit_coupling_included": false, "bare_ionisation_energy_eV": 13.93, "bare_electron_affinity_eV": 3.19}, "film": {"formula": "RbNdSe2", "space_group": "R-3m", "lattice_lengths_A": [4.344, 4.344, 23.773], "face": "(10-11)", "cells_in_the_ending": 2, "outer_planes_before_relaxing": "Rb, Se₂ at 0.9 Å, Nd₂ at 1.9 Å, Se₂ at 2.8 Å", "on_the_relaxed_bare_face": "each element's outermost atom lies at a depth of 0.0 Å for Rb, 1.0 Å for Se and 2.1 Å for Nd", "note": "The lattice lengths are the unstrained crystal's, and the bare levels the strained film's.", "hse06_gap_eV": 2.51, "r2scan_rvv10_gap_without_spin_orbit_coupling_eV": 2.18, "spin_orbit_coupling_included": true, "bare_ionisation_energy_eV": 4.59, "bare_electron_affinity_eV": 2.08}, "fit": "2 cells of RbNdSe₂(10-11) on 2 of AlF₃(11-20), with [01-1-1] along [1-100], in 69.1 Å² and 168 atoms; the film is strained by +2.6% and −3.4% in the plane and +0.4% along its normal", "values": {"valence_offset_eV": 6.43, "conduction_offset_eV": -1.81, "work_of_separation_J_per_m2": 0.93, "shortest_distance_across_A": 2.35, "interface_dipole_eV": -2.92, "alignment": "straddling (type I), with the lower conduction edge in RbNdSe₂ and the higher valence edge in RbNdSe₂"}, "standard_errors": {}, "definitions": {"valence_offset_eV": "The film's valence edge less the substrate's.", "conduction_offset_eV": "The film's conduction edge less the substrate's.", "work_of_separation_J_per_m2": "The energy to part the interface into two relaxed slabs, with the film still strained.", "shortest_distance_across_A": "The shortest distance between an atom of the substrate and one of the film.", "interface_dipole_eV": "How far joining raises the film's levels against the substrate's, from where a common vacuum level puts them."}, "search": ["the learned potential PET-MAD, with D3's dispersion, relaxed 32 placings, and has a work of separation of 0.93 J/m² for this one", "AlF₃ ends, before relaxing and in one cell of its face, in F₂, F at 0.5 Å, Al₂ at 1.0 Å, F at 1.4 Å", "RbNdSe₂(10-11) is made neutral by a partly filled outer plane, and ends, before relaxing and in 2 cells of its face, in Rb, Se₂ at 0.9 Å, Nd₂ at 1.9 Å, Se₂ at 2.8 Å", "the potential has no spin, and was given La in place of Nd"], "other_endings": [], "bonding": "shortest distance across 2.35 Å (Nd–F, the film's atom first); contacts within 1.17 times their covalent radii and 0.7 Å of both atoms' shortest: Nd–F 4.3 per nm² at 2.35–2.49 Å, Rb–F 11.6 per nm² at 2.51–3.16 Å, Se–Al 4.3 per nm² at 2.52–2.61 Å", "structure": {"cell_A": [[-4.601, 6.914, 0.0], [-5.392, -6.914, 0.0], [0.0, 0.0, 51.84]], "symbols": "F F F Al Al F F F F F F Al Al F F F F F F Al Al F F F F F F Al Al F F F F F F Al Al F F F F F F Al Al F F F F F F Al Al F F F F F F Al Al F F F F F F Al Al F F F F F F Al Al F F F F F F Al Al F F F F F F Al Al F F F F F F Al Al F F F F F F Al Al F F F F F F Al Al F F F F F F Al Al F F F Rb Se Se Nd Nd Se Se Rb Rb Se Se Nd Nd Se Se Rb Rb Se Se Nd Nd Se Se Rb Rb Se Se Nd Nd Se Se Rb Rb Se Se Nd Nd Se Se Rb", "substrate_atoms": 128, "positions_from_the_learned_potential_A": [[-7.16, -3.97, 6.61], [-3.38, 0.5, 6.79], [-7.56, -1.72, 7.65], [-2.55, 0.02, 8.13], [-7.66, -3.47, 8.09], [-2.35, 1.73, 8.73], [-3.82, 3.76, 8.91], [-5.96, -0.3, 8.91], [-8.53, -0.38, 9.53], [-6.62, -3.1, 9.47], [-5.28, -5.19, 9.97], [-5.17, -3.47, 10.43], [-0.02, 0.0, 10.44], [-5.1, -1.73, 10.91], [-1.51, 0.34, 11.37], [-3.29, 3.12, 11.37], [-6.2, -3.8, 11.88], [-4.01, 0.34, 11.9], [-7.59, -1.73, 12.36], [-2.5, 0.0, 12.84], [-7.69, -3.46, 12.84], [-2.4, 1.73, 13.33], [-3.78, 3.81, 13.8], [-6.01, -0.35, 13.8], [-8.51, -0.35, 14.28], [-6.68, -3.11, 14.28], [-5.29, -5.19, 14.76], [-5.19, -3.46, 15.24], [-5.39, -6.91, 15.24], [-5.1, -1.73, 15.72], [-1.48, 0.35, 16.2], [-3.32, 3.11, 16.2], [-6.21, -3.81, 16.68], [-3.98, 0.35, 16.68], [-7.59, -1.73, 17.15], [-2.5, 0.0, 17.64], [-7.69, -3.46, 17.64], [-2.4, 1.73, 18.12], [-3.78, 3.81, 18.59], [-6.01, -0.35, 18.59], [-8.51, -0.35, 19.08], [-6.68, -3.11, 19.08], [-5.29, -5.19, 19.55], [-5.19, -3.46, 20.04], [-5.39, -6.91, 20.04], [-5.07, -1.73, 20.55], [-1.47, 0.38, 20.97], [-3.32, 3.18, 21.08], [-6.19, -3.8, 21.52], [-3.97, 0.42, 21.43], [-7.52, -1.72, 22.15], [-2.52, -0.01, 22.34], [-7.64, -3.48, 22.52], [-2.37, 1.69, 22.94], [-3.73, 3.76, 23.55], [-6.14, -0.2, 23.78], [-8.64, -0.27, 23.95], [-6.68, -3.12, 24.08], [-5.53, -5.21, 24.41], [-4.99, 3.45, 24.78], [-4.7, -0.0, 24.98], [-4.62, 5.12, 25.29], [-9.35, 0.38, 26.31], [-5.5, 3.14, 26.38], [-6.76, 2.94, 6.61], [-8.38, 0.5, 6.79], [-2.57, -1.72, 7.65], [-7.54, 0.02, 8.13], [-7.26, 3.44, 8.09], [-7.35, 1.73, 8.73], [-4.21, -3.16, 8.91], [-0.97, -0.3, 8.91], [-3.54, -0.38, 9.53], [-6.23, 3.81, 9.47], [-4.88, 1.72, 9.97], [-4.78, 3.45, 10.43], [-5.02, 0.0, 10.44], [-4.71, 5.18, 10.91], [-6.51, 0.34, 11.37], [-3.68, -3.79, 11.37], [-5.8, 3.11, 11.88], [-9.0, 0.34, 11.9], [-2.6, -1.73, 12.36], [-7.5, 0.0, 12.84], [-2.7, -3.46, 12.84], [-7.4, 1.73, 13.33], [-4.18, -3.11, 13.8], [-1.02, -0.35, 13.8], [-3.52, -0.35, 14.28], [-6.28, 3.81, 14.28], [-4.9, 1.73, 14.76], [-4.8, 3.46, 15.24], [-5.0, 0.0, 15.24], [-4.7, 5.19, 15.72], [-6.48, 0.35, 16.2], [-3.71, -3.81, 16.2], [-5.82, 3.11, 16.68], [-8.98, 0.35, 16.68], [-2.6, -1.73, 17.15], [-7.5, 0.0, 17.64], [-2.7, -3.46, 17.64], [-7.4, 1.73, 18.12], [-4.18, -3.11, 18.59], [-1.02, -0.35, 18.59], [-3.52, -0.35, 19.08], [-6.28, 3.81, 19.08], [-4.9, 1.73, 19.55], [-4.8, 3.46, 20.04], [-5.0, 0.0, 20.04], [-4.72, 5.19, 20.53], [-6.43, 0.31, 21.12], [-3.7, -3.88, 20.95], [-5.81, 3.1, 21.5], [-8.96, 0.31, 21.51], [-2.62, -1.75, 21.84], [-7.5, 0.03, 22.56], [-2.75, -3.46, 22.37], [-7.41, 1.76, 22.96], [-4.25, -3.16, 23.33], [-1.1, -0.44, 23.37], [-3.61, -0.42, 23.66], [-6.37, 3.85, 23.83], [-4.67, 1.75, 24.47], [-5.07, -3.54, 24.94], [-0.26, -0.02, 24.86], [-4.91, -1.78, 25.3], [-5.55, 0.4, 26.41], [-3.47, -3.94, 25.62], [-5.27, -3.36, 45.23], [-3.04, 3.27, 44.28], [-5.83, -0.23, 44.3], [-5.56, 2.42, 43.16], [-8.37, -0.99, 43.12], [-8.45, 1.97, 42.32], [-5.76, 5.32, 42.26], [-1.67, 1.8, 41.49], [-4.35, -1.57, 41.46], [-4.86, 1.77, 40.4], [-7.56, -1.66, 40.41], [-7.67, 1.22, 39.45], [-4.97, 4.68, 39.45], [-0.4, 0.58, 38.46], [-3.09, -2.87, 38.46], [-3.56, 0.55, 37.59], [-6.26, -2.91, 37.59], [-6.72, 0.51, 36.71], [-4.02, 3.97, 36.71], [-9.45, -0.13, 35.72], [-6.75, 3.33, 35.72], [-2.18, -0.76, 34.73], [-4.88, -4.22, 34.73], [-5.34, -0.8, 33.86], [-2.65, 2.66, 33.86], [-8.5, -0.84, 32.98], [-5.81, 2.62, 32.98], [-1.27, -1.52, 31.92], [-3.91, -4.9, 31.92], [-3.89, -2.14, 30.71], [-1.36, 1.39, 31.06], [-7.13, -2.19, 30.17], [-4.33, 1.23, 29.03], [-4.92, 4.65, 29.21], [-7.62, 1.12, 29.23], [-2.9, -3.16, 27.88], [-0.41, 0.58, 28.44], [-5.84, -3.67, 27.39], [-2.44, -0.14, 26.36], [-7.5, -1.34, 26.41]], "relaxed_positions_A": [[-7.16, -3.97, 6.61], [-3.38, 0.5, 6.79], [-7.56, -1.72, 7.65], [-2.55, 0.02, 8.13], [-7.66, -3.47, 8.09], [-2.35, 1.73, 8.73], [-3.82, 3.76, 8.91], [-5.96, -0.3, 8.91], [-8.53, -0.38, 9.53], [-6.62, -3.1, 9.47], [-5.28, -5.19, 9.97], [-5.17, -3.47, 10.43], [-0.02, 0.0, 10.44], [-5.1, -1.73, 10.91], [-1.51, 0.34, 11.37], [-3.29, 3.12, 11.37], [-6.2, -3.8, 11.88], [-4.01, 0.34, 11.9], [-7.59, -1.73, 12.36], [-2.5, 0.0, 12.84], [-7.69, -3.46, 12.84], [-2.4, 1.73, 13.33], [-3.78, 3.81, 13.8], [-6.01, -0.35, 13.8], [-8.51, -0.35, 14.28], [-6.68, -3.11, 14.28], [-5.29, -5.19, 14.76], [-5.19, -3.46, 15.24], [-5.39, -6.91, 15.24], [-5.1, -1.73, 15.72], [-1.48, 0.35, 16.2], [-3.32, 3.11, 16.2], [-6.21, -3.81, 16.68], [-3.98, 0.35, 16.68], [-7.59, -1.73, 17.15], [-2.5, 0.0, 17.64], [-7.69, -3.46, 17.64], [-2.4, 1.73, 18.12], [-3.78, 3.81, 18.59], [-6.01, -0.35, 18.59], [-8.51, -0.35, 19.08], [-6.68, -3.11, 19.08], [-5.29, -5.19, 19.55], [-5.19, -3.46, 20.04], [-5.39, -6.91, 20.04], [-5.08, -1.73, 20.52], [-1.47, 0.38, 20.96], [-3.32, 3.18, 21.06], [-6.2, -3.78, 21.51], [-3.95, 0.42, 21.4], [-7.53, -1.72, 22.15], [-2.51, -0.01, 22.34], [-7.65, -3.47, 22.53], [-2.37, 1.7, 22.92], [-3.74, 3.75, 23.53], [-6.13, -0.18, 23.78], [-8.64, -0.27, 23.94], [-6.68, -3.14, 24.05], [-5.52, -5.22, 24.4], [-4.98, 3.45, 24.79], [-4.66, -0.01, 25.0], [-4.6, 5.1, 25.29], [-9.35, 0.38, 26.31], [-5.57, 3.14, 26.37], [-6.76, 2.94, 6.61], [-8.38, 0.5, 6.79], [-2.57, -1.72, 7.65], [-7.54, 0.02, 8.13], [-7.26, 3.44, 8.09], [-7.35, 1.73, 8.73], [-4.21, -3.16, 8.91], [-0.97, -0.3, 8.91], [-3.54, -0.38, 9.53], [-6.23, 3.81, 9.47], [-4.88, 1.72, 9.97], [-4.78, 3.45, 10.43], [-5.02, 0.0, 10.44], [-4.71, 5.18, 10.91], [-6.51, 0.34, 11.37], [-3.68, -3.79, 11.37], [-5.8, 3.11, 11.88], [-9.0, 0.34, 11.9], [-2.6, -1.73, 12.36], [-7.5, 0.0, 12.84], [-2.7, -3.46, 12.84], [-7.4, 1.73, 13.33], [-4.18, -3.11, 13.8], [-1.02, -0.35, 13.8], [-3.52, -0.35, 14.28], [-6.28, 3.81, 14.28], [-4.9, 1.73, 14.76], [-4.8, 3.46, 15.24], [-5.0, 0.0, 15.24], [-4.7, 5.19, 15.72], [-6.48, 0.35, 16.2], [-3.71, -3.81, 16.2], [-5.82, 3.11, 16.68], [-8.98, 0.35, 16.68], [-2.6, -1.73, 17.15], [-7.5, 0.0, 17.64], [-2.7, -3.46, 17.64], [-7.4, 1.73, 18.12], [-4.18, -3.11, 18.59], [-1.02, -0.35, 18.59], [-3.52, -0.35, 19.08], [-6.28, 3.81, 19.08], [-4.9, 1.73, 19.55], [-4.8, 3.46, 20.04], [-5.0, 0.0, 20.04], [-4.72, 5.19, 20.52], [-6.42, 0.3, 21.12], [-3.71, -3.86, 20.94], [-5.83, 3.11, 21.48], [-8.95, 0.31, 21.49], [-2.62, -1.75, 21.82], [-7.49, 0.02, 22.58], [-2.76, -3.45, 22.38], [-7.41, 1.76, 22.93], [-4.25, -3.17, 23.32], [-1.09, -0.44, 23.35], [-3.62, -0.42, 23.64], [-6.34, 3.84, 23.82], [-4.62, 1.75, 24.5], [-5.08, -3.55, 24.94], [-0.27, -0.03, 24.87], [-4.93, -1.77, 25.26], [-5.52, 0.39, 26.42], [-3.48, -3.9, 25.6], [-5.31, -3.3, 45.02], [-3.07, 3.32, 44.07], [-5.86, -0.18, 44.09], [-5.6, 2.47, 42.95], [-8.4, -0.94, 42.92], [-8.48, 2.02, 42.11], [-5.79, 5.38, 42.05], [-1.7, 1.86, 41.29], [-4.38, -1.51, 41.26], [-4.9, 1.82, 40.2], [-7.59, -1.61, 40.2], [-7.7, 1.27, 39.25], [-5.0, 4.73, 39.25], [-0.43, 0.64, 38.25], [-3.13, -2.82, 38.25], [-3.59, 0.6, 37.38], [-6.29, -2.86, 37.38], [-6.75, 0.56, 36.51], [-4.06, 4.02, 36.51], [-9.48, -0.08, 35.52], [-6.79, 3.38, 35.52], [-2.22, -0.71, 34.52], [-4.91, -4.17, 34.52], [-5.38, -0.75, 33.65], [-2.68, 2.71, 33.65], [-8.54, -0.79, 32.78], [-5.84, 2.67, 32.78], [-1.29, -1.49, 31.81], [-3.92, -4.87, 31.81], [-3.88, -2.12, 30.55], [-1.37, 1.4, 30.94], [-7.14, -2.19, 30.07], [-4.33, 1.23, 28.96], [-4.91, 4.67, 29.1], [-7.62, 1.14, 29.13], [-2.89, -3.14, 27.83], [-0.38, 0.57, 28.42], [-5.84, -3.68, 27.35], [-2.41, -0.17, 26.33], [-7.48, -1.3, 26.41]], "largest_force_eV_per_A": 0.074}, "notes_on_the_results": {"warnings": ["RbNdSe₂'s bare levels, and so the dipole, are those of its partly filled plane, and may be far from a real surface's. So may the line-up, where the crystals hardly bond.", "The joined cell has rearranged, moving an atom of F in AlF₃ by 2.3 Å and an atom of Rb in RbNdSe₂ by 1.8 Å, and another search could end elsewhere."]}, "run_times": ["structure search with the learned potential PET-MAD and D3 (168 atoms): 869 s on 16 vCPUs (AMD EPYC).", "r²SCAN+rVV10 potentials and edges of a bulk crystal in our DFT code, 2 runs (4 to 8 atoms): 5 to 9 s each on 16 vCPUs (AMD EPYC).", "HSE06 band edges of a bulk crystal in our DFT code (8 atoms): 10 s on 16 vCPUs (Intel Xeon).", "HSE06 band edges of a bulk crystal in our DFT code (4 atoms): 32 s on 16 vCPUs (AMD EPYC).", "r²SCAN+rVV10 relaxation of a slab in our DFT code, 3 runs (40 to 168 atoms): 101 to 501 s each on 16 vCPUs (Intel Xeon).", "r²SCAN+rVV10 single point of a slab in our DFT code, 3 runs (40 to 168 atoms): 59 to 472 s each on 16 vCPUs (Intel Xeon)."]}